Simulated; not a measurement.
{"series": "Ordered monolayers: R–C≡CH → RCC* + ½ H₂; bare W(110); 3.54 molecules per nm²", "what_changes": "the tail", "about": "These values are gathered from the members' own records, and the series may have further members that aren't given here. A pair of members is compared in the methods that have both. The methods disagree on it if two put it in opposite orders, each by more than any stated margin, and it's otherwise too close to tell if one is within that margin. Signs are counted likewise. A percentage is null where the mean size is within the margin. Agreement between methods doesn't show that they're right.", "quantities": [{"quantity": "the energy of the equation, per molecule, in eV", "methods_and_checks": ["Plane-wave PAW DFT in VASP 6.6.1, at 0 K with no vibrations. rev-vdW-DF2 relaxed the structures, and r²SCAN+rVV10, optB88-vdW and BEEF-vdW are single points on those. These calculations missed our marks against measured monolayers, as their changes of work function are off by 69 to 87%, mostly too negative, and their energies are unchecked. A second, harder search of 55 random layers found a packing over 0.1 eV lower for 3 of them, by up to 0.3 eV (16%). It moved their changes of work function, which depend strongly on the packing, by about 0.14 eV (12%) on average, and by up to 1.6 eV."], "members": [{"member": "R = butyl", "rev-vdW-DF2": -4.1, "r²SCAN+rVV10": -4.42, "optB88-vdW": -3.99, "BEEF-vdW": -3.64}, {"member": "R = phenyl", "rev-vdW-DF2": -4.1, "r²SCAN+rVV10": -4.46, "optB88-vdW": -4.0, "BEEF-vdW": -3.6}, {"member": "R = 1H,1H,2H,2H-perfluorodecyl", "rev-vdW-DF2": -4.58, "r²SCAN+rVV10": -5.09, "optB88-vdW": -4.86, "BEEF-vdW": -4.39}, {"member": "R = dodecyl", "rev-vdW-DF2": -4.8, "r²SCAN+rVV10": -5.17, "optB88-vdW": -4.97, "BEEF-vdW": -4.18}, {"member": "R = octadecyl", "rev-vdW-DF2": -5.3, "r²SCAN+rVV10": -5.62, "optB88-vdW": -5.67, "BEEF-vdW": -4.67}], "agreement": {"margin": 0.1, "all methods": {"on_each_member's_sign": {"agree": 5, "disagree": 0}, "on_each_pair's_order": {"agree": 8, "disagree": 1, "too_close_to_tell": 1}}, "r²SCAN+rVV10 against rev-vdW-DF2": {"on_each_member's_sign": {"agree": 5, "disagree": 0}, "on_each_pair's_order": {"agree": 8, "disagree": 0, "too_close_to_tell": 2}, "mean_difference": -0.376, "mean_absolute_difference_as_percent_of_the_mean_size": 8.2, "mean_absolute_difference_in_changes_between_members_as_percent_of_their_mean_size": 13.9}, "optB88-vdW against rev-vdW-DF2": {"on_each_member's_sign": {"agree": 5, "disagree": 0}, "on_each_pair's_order": {"agree": 9, "disagree": 0, "too_close_to_tell": 1}, "mean_difference": -0.122, "mean_absolute_difference_as_percent_of_the_mean_size": 4.5, "mean_absolute_difference_in_changes_between_members_as_percent_of_their_mean_size": 43.2}, "BEEF-vdW against rev-vdW-DF2": {"on_each_member's_sign": {"agree": 5, "disagree": 0}, "on_each_pair's_order": {"agree": 8, "disagree": 1, "too_close_to_tell": 1}, "mean_difference": 0.48, "mean_absolute_difference_as_percent_of_the_mean_size": 10.5, "mean_absolute_difference_in_changes_between_members_as_percent_of_their_mean_size": 33.5}}}, {"quantity": "the change of work function, in eV", "methods_and_checks": ["Plane-wave PAW DFT in VASP 6.6.1, at 0 K with no vibrations. rev-vdW-DF2 relaxed the structures, and r²SCAN+rVV10, optB88-vdW and BEEF-vdW are single points on those. These calculations missed our marks against measured monolayers, as their changes of work function are off by 69 to 87%, mostly too negative, and their energies are unchecked. A second, harder search of 55 random layers found a packing over 0.1 eV lower for 3 of them, by up to 0.3 eV (16%). It moved their changes of work function, which depend strongly on the packing, by about 0.14 eV (12%) on average, and by up to 1.6 eV."], "members": [{"member": "R = butyl", "rev-vdW-DF2": -1.1, "r²SCAN+rVV10": -1.22, "optB88-vdW": -1.06, "BEEF-vdW": -1.01}, {"member": "R = phenyl", "rev-vdW-DF2": -0.97, "r²SCAN+rVV10": -1.07, "optB88-vdW": -0.93, "BEEF-vdW": -0.87}, {"member": "R = 1H,1H,2H,2H-perfluorodecyl", "rev-vdW-DF2": 0.57, "r²SCAN+rVV10": 0.47, "optB88-vdW": 0.62, "BEEF-vdW": 0.69}, {"member": "R = dodecyl", "rev-vdW-DF2": -1.04, "r²SCAN+rVV10": -1.16, "optB88-vdW": -0.98, "BEEF-vdW": -0.95}, {"member": "R = octadecyl", "rev-vdW-DF2": -1.08, "r²SCAN+rVV10": -1.19, "optB88-vdW": -1.04, "BEEF-vdW": -0.98}], "agreement": {"margin": 0.3, "all methods": {"on_each_member's_sign": {"agree": 5, "disagree": 0}, "on_each_pair's_order": {"agree": 4, "disagree": 0, "too_close_to_tell": 6}}, "r²SCAN+rVV10 against rev-vdW-DF2": {"on_each_member's_sign": {"agree": 5, "disagree": 0}, "on_each_pair's_order": {"agree": 4, "disagree": 0, "too_close_to_tell": 6}, "mean_difference": -0.11, "mean_absolute_difference_as_percent_of_the_mean_size": 11.6, "mean_absolute_difference_in_changes_between_members_as_percent_of_their_mean_size": 1.7}, "optB88-vdW against rev-vdW-DF2": {"on_each_member's_sign": {"agree": 5, "disagree": 0}, "on_each_pair's_order": {"agree": 4, "disagree": 0, "too_close_to_tell": 6}, "mean_difference": 0.046, "mean_absolute_difference_as_percent_of_the_mean_size": 4.8, "mean_absolute_difference_in_changes_between_members_as_percent_of_their_mean_size": 1.4}, "BEEF-vdW against rev-vdW-DF2": {"on_each_member's_sign": {"agree": 5, "disagree": 0}, "on_each_pair's_order": {"agree": 4, "disagree": 0, "too_close_to_tell": 6}, "mean_difference": 0.1, "mean_absolute_difference_as_percent_of_the_mean_size": 10.5, "mean_absolute_difference_in_changes_between_members_as_percent_of_their_mean_size": 2.0}}}]}